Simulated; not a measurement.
{"material": "amorphous Si₈₀La₈Mg₆Ti₆ oxide", "family": "silicate, aluminate and oxynitride glasses", "design": {"Al": 0, "Mg": 6, "Sr": 0, "La": 8, "Y": 0, "Sc": 0, "Ta": 0, "Ti": 6, "nitrogen": 0}, "nominal_atomic_percent": {"Si": 27.59, "La": 2.76, "Mg": 2.07, "Ti": 2.07, "O": 65.52}, "method": "One small cell of this glass, which a learned potential quenched from the melt. r²SCAN in the DFT code relaxed the atoms without spin, in a cell whose volume the potential had set, and HSE06 was run on the result. A gap lies between a cell's highest filled and lowest empty levels at Γ, so tail and defect states count. The formation energy is from the elements' crystals and O₂ and N₂ molecules, with no correction. The quench is many orders of magnitude faster than any real melt's, and the glass has no hydrogen or pores, so a deposited film may be denser or lighter. This composition may crystallise or unmix when it is really melted.", "check_against_measurements": "None of these values has been checked against measurements.", "atoms_in_the_cell": {"La": 2, "Mg": 2, "O": 53, "Si": 22, "Ti": 2}, "shows_crystalline_order": false, "formation_energy_ev_per_atom": -2.962, "r2scan_gap_ev": 2.751, "hse06_gap_ev": 4.082, "relaxation": {"converged": true, "steps": 12, "energy_change_ev": -0.183, "largest_force_left_ev_per_angstrom": 0.072}, "structure_from_the_learned_potential": {"cubic_cell_side_angstrom": 10.694, "positions_angstrom": {"La": [[9.737, 7.843, 5.538], [5.418, 5.897, 8.386]], "Mg": [[1.418, 8.184, 1.073], [0.087, 3.071, 3.576]], "O": [[0.54, 1.99, 7.774], [2.024, 4.488, 0.303], [2.709, 8.823, 10.618], [0.706, 0.181, 9.724], [9.856, 8.448, 9.572], [4.579, 3.968, 6.227], [6.62, 1.264, 9.482], [0.272, 4.483, 2.337], [8.507, 5.657, 9.417], [8.904, 0.284, 9.963], [1.922, 3.942, 6.717], [4.654, 7.791, 9.03], [2.059, 6.443, 2.249], [8.559, 2.967, 9.333], [4.325, 5.237, 2.563], [2.491, 2.227, 9.63], [2.348, 0.179, 7.742], [9.951, 8.616, 3.482], [6.242, 10.115, 7.448], [1.598, 1.965, 3.327], [10.414, 9.496, 1.021], [3.684, 7.299, 4.209], [7.555, 7.831, 0.13], [8.639, 2.688, 3.632], [4.594, 10.392, 9.486], [4.757, 1.773, 4.858], [4.454, 3.531, 0.537], [3.779, 4.519, 8.957], [6.906, 2.735, 5.809], [3.494, 6.2, 6.607], [0.509, 9.267, 6.434], [6.556, 0.977, 3.038], [7.862, 8.835, 5.854], [8.773, 5.979, 1.555], [7.995, 1.934, 1.05], [9.244, 0.389, 2.782], [2.643, 4.954, 4.491], [5.035, 1.702, 7.535], [0.345, 6.555, 0.47], [8.056, 4.565, 7.09], [5.573, 5.983, 0.326], [3.814, 0.268, 3.096], [5.482, 7.794, 6.213], [6.616, 6.986, 2.486], [8.035, 5.319, 4.168], [10.194, 3.412, 5.651], [5.157, 8.608, 0.783], [1.261, 10.127, 2.822], [5.643, 9.98, 4.825], [6.669, 4.377, 2.051], [3.083, 8.805, 6.357], [10.434, 4.42, 8.091], [2.176, 0.215, 5.162]], "Si": [[5.592, 0.484, 8.501], [3.137, 4.697, 6.021], [5.334, 2.501, 6.158], [5.236, 4.702, 1.35], [8.052, 1.519, 2.628], [6.228, 7.436, 0.947], [1.09, 5.343, 1.319], [8.856, 4.352, 8.506], [4.205, 8.908, 10.117], [2.243, 0.549, 3.582], [1.567, 1.165, 8.762], [5.215, 0.55, 3.895], [3.916, 7.583, 5.801], [0.435, 3.407, 7.025], [10.132, 9.944, 10.128], [3.179, 5.999, 3.361], [6.339, 9.231, 6.089], [1.946, 9.971, 6.444], [10.33, 9.898, 2.621], [3.156, 3.658, 10.153], [7.605, 5.644, 2.6], [8.03, 1.634, 10.145]], "Ti": [[9.165, 6.907, 10.618], [8.287, 3.801, 5.273]]}}, "structure_relaxed_by_dft": {"cubic_cell_side_angstrom": 10.694, "positions_angstrom": {"La": [[9.803, 8.044, 5.646], [5.344, 5.92, 8.454]], "Mg": [[1.435, 8.089, 0.965], [0.108, 3.038, 3.588]], "O": [[0.575, 1.956, 7.771], [1.985, 4.443, 0.375], [2.733, 8.837, 10.594], [0.751, 0.128, 9.693], [9.86, 8.443, 9.574], [4.551, 3.945, 6.191], [6.7, 1.233, 9.431], [0.211, 4.484, 2.391], [8.519, 5.657, 9.35], [8.974, 0.296, 10.067], [1.919, 3.916, 6.674], [4.722, 7.846, 9.065], [1.992, 6.451, 2.246], [8.599, 2.971, 9.349], [4.284, 5.301, 2.518], [2.488, 2.224, 9.656], [2.458, 0.218, 7.76], [10.002, 8.643, 3.523], [6.167, 10.115, 7.416], [1.696, 2.054, 3.367], [10.503, 9.427, 1.033], [3.607, 7.321, 4.194], [7.548, 7.805, 0.116], [8.665, 2.646, 3.629], [4.624, 10.437, 9.532], [4.748, 1.727, 4.866], [4.439, 3.533, 0.537], [3.694, 4.548, 8.995], [6.876, 2.744, 5.756], [3.449, 6.18, 6.573], [0.458, 9.555, 6.484], [6.584, 0.96, 3.057], [7.792, 8.761, 5.907], [8.718, 5.904, 1.485], [7.953, 1.972, 1.053], [9.271, 0.38, 2.692], [2.625, 4.944, 4.447], [5.062, 1.74, 7.552], [0.308, 6.486, 0.439], [8.136, 4.512, 7.055], [5.575, 5.982, 0.327], [3.843, 0.293, 3.039], [5.386, 7.809, 6.209], [6.627, 6.961, 2.492], [8.032, 5.255, 4.143], [10.209, 3.372, 5.646], [5.169, 8.619, 0.826], [1.269, 10.222, 2.877], [5.626, 9.952, 4.791], [6.614, 4.349, 2.074], [2.926, 8.741, 6.363], [10.477, 4.393, 8.095], [2.311, 0.265, 5.171]], "Si": [[5.606, 0.495, 8.498], [3.119, 4.682, 5.971], [5.314, 2.492, 6.143], [5.205, 4.705, 1.344], [8.065, 1.499, 2.614], [6.229, 7.43, 0.968], [1.022, 5.315, 1.354], [8.899, 4.332, 8.491], [4.238, 8.954, 10.157], [2.296, 0.618, 3.583], [1.605, 1.151, 8.776], [5.223, 0.536, 3.871], [3.831, 7.585, 5.788], [0.445, 3.372, 7.017], [10.177, 9.921, 10.156], [3.132, 6.021, 3.336], [6.281, 9.21, 6.079], [1.975, 10.066, 6.453], [10.386, 9.899, 2.617], [3.115, 3.659, 10.195], [7.583, 5.599, 2.584], [8.072, 1.634, 10.159]], "Ti": [[9.134, 6.877, 10.601], [8.285, 3.755, 5.254]]}}, "run_times": ["a learned potential's quench at 7 K/ps in LAMMPS, 4 melts to a run, 4 runs (400 to 401 atoms): 3,210 to 4,188 s each on 4 vCPUs (AMD EPYC).", "a learned potential's quench of 6 small cells in LAMMPS (81 atoms): 187 s on 4 vCPUs (AMD EPYC).", "r²SCAN relaxation, 6 runs (78 to 81 atoms): 29 to 46 s each on 16 vCPUs (AMD EPYC).", "r²SCAN single point, 6 runs (78 to 81 atoms): 6 to 12 s each on 16 vCPUs (AMD EPYC, Intel Xeon).", "HSE06 single point, 6 runs (78 to 81 atoms): 11 to 19 s each on 16 vCPUs (AMD EPYC)."]}